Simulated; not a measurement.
{"formula": "Y6Sn5", "space_group": "Ibam", "property": "plasma frequency and Fermi velocity", "method": {"name": "r²SCAN", "program": "The DFT code and BoltzTraP2 26.3.1", "known_error": "In our tests on 28 metals, its plasma frequencies missed the measured ones by 13% in the median and were mostly too high, most of all in the magnets Fe and FeSn, at 1.7 and 2.6 times the measured."}, "notes": ["BoltzTraP2 interpolated the bands from 3112 irreducible k-points. The sums over the Fermi surface are at 300 K, without spin–orbit coupling. The plasma frequency is Drude's, unscreened. All electrons are taken to have one mean free path λ, which isn't calculated. Correlations that make electrons heavier are left out."], "values": {"plasma_frequency_eV": 1.55, "rms_fermi_velocity_1e5_m_per_s": 2.09, "resistivity_times_mean_free_path_1e-16_ohm_m2": 48.9, "lowest_plasma_frequency_eV": 1.33, "highest_plasma_frequency_eV": 1.65, "resistivity_times_mean_free_path_along_best_axis_1e-16_ohm_m2": 45.4, "resistivity_times_mean_free_path_along_worst_axis_1e-16_ohm_m2": 52.1}, "structure": {"cell": {"a": 9.331, "b": 20.279, "c": 6.54}, "sites": [["Y", "8g", 0, 0.3039, 0.25], ["Y", "8j", 0.1158, 0.1398, 0], ["Y", "8j", 0.2331, 0.4424, 0], ["Sn", "4a", 0, 0, 0.25], ["Sn", "8j", 0.0957, 0.5764, 0], ["Sn", "8j", 0.1955, 0.7949, 0]], "relaxed_in": "r²SCAN", "starting_structure": "a guess, made by putting other elements into another crystal's structure, and relaxing or resizing it with learned potentials"}, "ground_state": {"method": "r²SCAN", "program": "dft", "energy_above_hull_meV_per_atom": 25, "magnetic_order": "none"}, "notes_on_the_results": {"notes": ["The plasma frequency is 1.65 eV along a, 1.64 along c and 1.33 along b, with a root mean square of 1.55. On their own k-mesh, these sums have 0.59 states per eV and atom at the Fermi level.", "The resistivity times λ is 45.4 × 10⁻¹⁶ Ω m² along a, 49.6 along c and 52.1 along b, with a harmonic mean of 48.9."]}, "run_times": {"this_property": ["r²SCAN single point with band energies, 13 runs (22 atoms, 72 k-points): from 19 s (bands at 30 k-points) to 2.2 min (bands at 1,037 k-points) on 16 vCPUs, summing to 16 min.", "BoltzTraP2, band interpolation and Boltzmann transport, 6 runs (22 atoms, 8 bands): from 3 s (30 irreducible k-points) to 54 s (3,112 irreducible k-points) on 4 vCPUs, summing to 73 s.", "Together these used 4.4 vCPU-hours."]}}